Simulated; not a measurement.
{"formula": "PdP3O9", "space_group": "P-1", "property": "magnetic ordering temperature, exchange couplings and magnons", "method": {"name": "r²SCAN fit to collinear orders' energies, with a classical Monte Carlo", "program": "The DFT code and UppASD 6.0.2", "known_error": "On insulators in our tests, it came within a quarter of the measured ordering temperature for 8 of 17, and was mostly too high."}, "notes": ["These values belong to the calculated collinear order, which may well not be the real one, and another order would have others.", "The couplings are from the energies of collinear orders, with the relaxed crystal held. 16 runs were made, in cells of up to 52 atoms. The k-meshes have 16 to 30 points.", "The model leaves out anisotropy, which can hold a collinear order against a small gain.", "The Curie–Weiss temperature is much rougher than an ordering temperature, and can have the wrong sign where couplings compete.", "A coupling's neighbours are the number of such pairs that an atom of its first site has, on average.", "With the same couplings, quantum spins S would have mean-field and Curie–Weiss temperatures (S + 1)/S times as large as these classical ones.", "An element's sites are numbered as they come in the structure.", "The remaining notes are on the crystal's structure and ground state.", "r²SCAN can choose the wrong magnetic order, or give one to a crystal that really has none."], "caution": "Some of these results are doubtful; see the notes after them.", "structure": {"cell": {"a": 5.101, "b": 6.981, "c": 10.373, "alpha": 100.08, "beta": 92.05, "gamma": 91.64}, "sites": [["Pd", "1a", 0, 0, 0], ["Pd", "1g", 0, 0.5, 0.5], ["P", "2i", 0.2518, 0.3091, 0.2321], ["P", "2i", 0.4563, 0.0499, 0.8212], ["P", "2i", 0.4811, 0.33, 0.637], ["O", "2i", 0.1022, 0.2686, 0.1024], ["O", "2i", 0.1035, 0.2916, 0.3525], ["O", "2i", 0.1659, 0.0711, 0.842], ["O", "2i", 0.1902, 0.3652, 0.6297], ["O", "2i", 0.3566, 0.865, 0.0696], ["O", "2i", 0.365, 0.6779, 0.4821], ["O", "2i", 0.3872, 0.5176, 0.2419], ["O", "2i", 0.4895, 0.8672, 0.3092], ["O", "2i", 0.4984, 0.1746, 0.2295]], "relaxed_in": "r²SCAN", "starting_structure": "a guess, made by putting other elements into another crystal's structure, and relaxing or resizing it with learned potentials"}, "values": {"curie_temperature_K": null, "mean_field_temperature_K": null, "curie_weiss_temperature_K": 2.5, "model_keeps_the_order": false, "magnon_bandwidth_meV": null, "mean_spins_with_what_they_induce_μB": {"Pd1": 1.0, "Pd2": 1.0}, "chief_couplings": [{"pair": "Pd1–Pd1", "distance_Å": 5.1, "neighbours": 2, "J_meV": 0.32}, {"pair": "Pd2–Pd2", "distance_Å": 5.1, "neighbours": 2, "J_meV": 0.2}, {"pair": "Pd1–Pd2", "distance_Å": 5.72, "neighbours": 2, "J_meV": 0.04}, {"pair": "Pd1–Pd2", "distance_Å": 6.74, "neighbours": 2, "J_meV": -0.06}, {"pair": "Pd1–Pd2", "distance_Å": 7.47, "neighbours": 2, "J_meV": 0.1}]}, "ground_state": {"method": "r²SCAN", "program": "dft", "energy_above_hull_meV_per_atom": 0, "magnetic_order": "ferromagnetic", "kind_of_order_is_decided_in_this_method": false}, "notes_on_the_results": {"notes": ["They are fitted to E = −Σ J e·e over pairs of unit vectors, so a positive J favours parallel spins. There are 7 couplings, out to 7.5 Å, which take in those of longer bonds. Of the couplings, 2 are too small to tell from none, and taken as none. The fit misses the energies by 0.01 meV per spin, where those energies span 0.84 meV per spin. One of the orders lies 0.12 meV per spin below the calculated order.", "All of one atom's couplings add up to: Pd1 +0.77, Pd2 +0.54 meV.", "Cooled in UppASD, the model ends in another collinear order, 0.13 meV per spin below this order. That gain is 27.8% of the cooled state's energy. In that state the Pd1–Pd2 pairs at 6.74 Å that are parallel in this order have a mean cosine of −1.00.", "In a classical Monte Carlo (UppASD) the cooled state orders at 2.4 K, against 3.6 K in mean field. Since that state isn't the collinear order that was calculated, neither of its temperatures is given as a value.", "The remaining notes are on the crystal's structure and ground state.", "The magnetic order is undecided, since the lowest states are too close to rank with confidence.", "Without a U, the gap in r²SCAN of a compound with moments on an open d shell can be several times too narrow."]}, "run_times": {"this_property": ["r²SCAN single point, 16 runs (spin-polarised): from 9 s (26 atoms, 30 k-points) to 25 s (52 atoms, 18 k-points) on 16 vCPUs (AMD EPYC), summing to 5.2 min.", "UppASD, classical Heisenberg Monte Carlo temperature scan with the model's ground state (2 spins and 8 couplings per cell, supercells of some thousands of spins): 23 s on 16 vCPUs (AMD EPYC).", "Together these used 89 vCPU-minutes."]}}